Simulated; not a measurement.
{"formula": "Ba2AlGe", "space_group": "Amm2", "property": "magnetic ground state among collinear orders", "method": {"name": "r²SCAN", "program": "dft", "known_error": "On metals with no moment on V to Ni or in an f shell in our tests, it told rightly whether a magnet has a net moment or is an antiferromagnet in 4 of 7, gave moments to 7 of 18 that have no magnetic order, and made weak magnets' moments several times too large. Its competing phases and elements may have used any of our builds. Put on one zero, their energies agreed within 0.13 meV per atom in nine of ten, but about one magnetic run in fifty ended in another state."}, "notes": ["The moments are spins alone, and a site's is that within a sphere whose radius is about 0.4 of its atom's shortest bond.", "A label such as Ba1 counts that element's sites, in the structure's order."], "caution": "Some of these results are doubtful; see the notes after them.", "structure": {"cell": {"a": 4.375, "b": 5.089, "c": 12.666}, "sites": [["Ba", "2a", 0, 0, 0], ["Ba", "2b", 0.5, 0, 0.28], ["Al", "2a", 0, 0, 0.6937], ["Ge", "2b", 0.5, 0, 0.577]], "relaxed_in": "r²SCAN", "starting_structure": "a guess, made by putting other elements into a known structure and scaling its cell"}, "values": {"magnetic_order": "ferromagnetic", "kind_of_order_is_decided_in_this_method": false, "net_moment_μB_per_formula_unit": 0.76, "magnetisation_T": 0.063, "site_moments_μB": {"Ba1": 0.06, "Ba2": 0.11, "Al": 0.1}, "spin_polarisation_at_fermi_level_percent": -11, "list_of_orders": [{"order": "parallel spins", "energy_meV_per_magnetic_atom": 0}, {"order": "no moments", "energy_meV_per_magnetic_atom": 12.6}]}, "ground_state": {"method": "r²SCAN", "program": "dft", "energy_above_hull_meV_per_atom": 45}, "notes_on_the_results": {"notes": ["By their coarse meshes of k-points, the list's energies can be several meV off.", "The polarisation is averaged over about 0.1 eV, and is negative since it favours the minority spin.", "The magnetic order is undecided, since no order with opposed spins was tried. The values are for parallel spins. DFT often gives a metal weak moments that the real one lacks, so this one's may not be real.", "This is the lowest state found from two collinear starts. The list's distances and energies, per Ba or Al atom, are from rougher runs with fewer k-points, on the structure relaxed from parallel spins. With the two compared states relaxed and with the full k-points, the best other state lies 11.8 meV per Ba or Al atom higher."]}}